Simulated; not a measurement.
{"formula": "Ba5Bi2O10", "space_group": "Cc", "property": "phonon spectrum", "method": {"name": "harmonic phonons by finite displacements in r²SCAN", "program": "The DFT code for the forces and phonopy 4.13 for the interpolation, with our own scripts for the force constants and sums", "known_error": "In our tests of r²SCAN on insulators without moments, the highest optical frequency at Γ, without any longitudinal shift, was typically 1.3% from the measured one (91 crystals) and the entropy at 298 K 1.2% (62), with nine in ten within about 6 and 4%, but one soft polar mode was 30% too low."}, "notes": ["The force constants are from frozen waves at 6 distinct wavevectors, on a superlattice that is at least 12 Å across.", "The LO–TO splitting is from Born charges and ε∞ found by perturbation theory with r²SCAN.", "The optical frequencies at Γ are without the shift of the longitudinal modes.", "The sums over the modes are given whether or not the crystal survives to each temperature, and leave out anharmonicity and thermal expansion.", "An instability between the calculated wavevectors could be missed, as could a weak one to a uniform strain.", "The Debye temperature is that of a Debye spectrum with the same mean frequency, and can lie far from the usual one, which rests on the sound waves.", "The dispersion's lines are in the reciprocal axes of the conventional cell, and run from Γ up to the wave that doubles the primitive cell. A point with * is interpolated, which is least sure for the lowest branches, and can make a real mode imaginary. At ζ = 0 the longitudinal modes have their shift for that direction. Only the lowest and the highest modes are listed, and … stands for the rest.", "Wavevectors q are in the reciprocal axes of the conventional cell. After ≡ comes the shortest equivalent one.", "The vibrations are calculated without spin–orbit coupling, which can shift them with such heavy atoms.", "The remaining notes are on the crystal's structure and ground state.", "The gap in r²SCAN is typically 20 to 30% too narrow, by our tests."], "caution": "The crystal's structure or ground state is in some doubt; see the notes after the results.", "values": {"has_imaginary_modes": false, "highest_frequency_cm-1": 630, "optical_frequencies_at_gamma_cm-1": [28, 28, 37, 39, 42, 48, 57, 59, 63, 66, 70, 74, 76, 78, 78, 85, 88, 90, 94, 96, 97, 101, 101, 104, 106, 108, 110, 111, 111, 117, 120, 123, 124, 125, 128, 129, 132, 135, 146, 153, 154, 160, 162, 170, 172, 176, 177, 181, 183, 200, 206, 209, 213, 218, 222, 231, 233, 250, 254, 261, 267, 272, 284, 289, 296, 304, 312, 312, 321, 323, 326, 338, 343, 352, 358, 363, 369, 369, 416, 417, 420, 423, 423, 462, 494, 514, 516, 530, 531, 531, 532, 544, 547, 553, 554, 604, 620, 624, 629], "highest_longitudinal_frequency_at_gamma_cm-1": 630, "frequencies_at_zone_boundary_cm-1": {"q = (0, 0, 1/2)": [15, 15, 18, 18, 37, 37, 47, 47, 52, 52, 58, 58, 63, 63, 72, 72, 84, 84, 86, 86, 89, 89, 96, 96, 101, 101, 105, 105, 108, 108, 112, 112, 120, 120, 123, 123, 128, 128, 134, 134, 143, 143, 154, 154, 160, 160, 172, 172, 176, 176, 183, 183, 201, 201, 213, 213, 221, 221, 231, 231, 255, 255, 270, 270, 284, 284, 300, 300, 312, 312, 321, 321, 326, 326, 340, 340, 361, 361, 369, 369, 417, 417, 420, 420, 423, 423, 494, 494, 515, 515, 531, 531, 532, 532, 547, 547, 554, 554, 621, 621, 628, 628], "q = (1/2, 1/2, 1/2)": [23, 30, 39, 42, 49, 52, 54, 56, 58, 61, 63, 65, 67, 70, 71, 72, 72, 75, 77, 79, 82, 88, 91, 94, 95, 98, 98, 103, 107, 108, 113, 115, 116, 119, 122, 124, 128, 133, 137, 142, 145, 153, 160, 164, 171, 173, 177, 179, 184, 188, 191, 198, 204, 208, 216, 219, 224, 228, 232, 236, 243, 249, 264, 270, 274, 280, 285, 292, 305, 316, 319, 322, 323, 330, 346, 346, 356, 362, 372, 374, 398, 407, 415, 416, 429, 430, 469, 474, 501, 502, 532, 541, 544, 550, 568, 573, 577, 593, 604, 606, 617, 620], "q = (1/2, 1/2, 0)": [24, 30, 37, 43, 49, 52, 54, 57, 58, 60, 61, 65, 67, 70, 72, 72, 72, 76, 77, 79, 85, 87, 88, 94, 96, 98, 98, 103, 107, 110, 112, 115, 117, 119, 122, 124, 127, 131, 138, 140, 148, 149, 162, 165, 168, 173, 176, 179, 184, 189, 193, 196, 204, 210, 216, 218, 223, 230, 231, 237, 245, 250, 263, 268, 274, 277, 289, 292, 307, 316, 319, 322, 323, 330, 338, 353, 356, 362, 371, 376, 396, 407, 412, 419, 429, 431, 467, 476, 501, 502, 532, 541, 544, 550, 568, 573, 577, 593, 603, 608, 615, 621], "q = (1, 0, 0) ≡ (0, 1, 0)": [27, 35, 43, 45, 47, 51, 52, 53, 54, 60, 63, 64, 65, 67, 70, 70, 71, 77, 80, 81, 83, 84, 89, 96, 96, 99, 100, 104, 106, 108, 111, 112, 115, 121, 122, 123, 129, 132, 135, 140, 151, 152, 162, 164, 170, 171, 179, 184, 185, 188, 193, 194, 201, 207, 210, 211, 223, 223, 233, 241, 255, 255, 265, 267, 272, 278, 278, 294, 296, 306, 316, 319, 325, 328, 338, 356, 363, 365, 375, 382, 390, 401, 421, 426, 427, 430, 464, 472, 501, 502, 531, 531, 544, 544, 580, 580, 587, 591, 600, 608, 614, 617], "q = (1, 0, 1/2) ≡ (0, 1, 1/2)": [33, 33, 44, 44, 49, 49, 52, 52, 57, 57, 63, 63, 66, 66, 70, 70, 73, 73, 80, 80, 84, 84, 94, 94, 96, 96, 103, 103, 107, 107, 112, 112, 117, 117, 123, 123, 132, 132, 136, 136, 152, 152, 164, 164, 170, 170, 180, 180, 186, 186, 196, 196, 203, 203, 209, 209, 224, 224, 235, 235, 256, 256, 265, 265, 276, 276, 286, 286, 300, 300, 316, 316, 329, 329, 347, 347, 364, 364, 377, 377, 397, 397, 424, 424, 427, 427, 469, 469, 502, 502, 531, 531, 544, 544, 580, 580, 589, 589, 604, 604, 616, 616]}, "dispersion_cm-1": {"(ζ, 0, 0)": {"ζ = 0": [0, 0, 0, 28, 28, 37, 39, 42, 49, 57, 60, 64, 66, 72, 74, 76, 77, "…", 585, 609, 620, 626, 629], "ζ = 1/2*": [33, 34, 43, 44, 45, 47, 54, 58, 58, 61, 61, 64, 68, 70, 72, "…", 586, 603, 607, 616, 620], "ζ = 1": [27, 35, 43, 45, 47, 51, 52, 53, 54, 60, 63, 64, 65, 67, 70, "…", 591, 600, 608, 614, 617]}, "(0, ζ, 0)": {"ζ = 0": [0, 0, 0, 28, 29, 37, 39, 44, 48, 57, 59, 63, 66, 70, 76, 76, 78, "…", 593, 604, 623, 624, 630], "ζ = 1/2*": [26, 27, 31, 41, 43, 45, 49, 52, 53, 58, 61, 64, 65, 70, 72, "…", 594, 603, 615, 620, 623], "ζ = 1": [27, 35, 43, 45, 47, 51, 52, 53, 54, 60, 63, 64, 65, 67, 70, "…", 591, 600, 608, 614, 617]}, "(0, 0, ζ)": {"ζ = 0": [0, 0, 0, 28, 28, 37, 39, 42, 53, 57, 60, 63, 66, 70, 74, 76, 77, "…", 554, 554, 620, 622, 627, 629], "ζ = 1/4*": [8, 8, 21, 24, 25, 37, 43, 45, 52, 57, 59, 63, 64, 66, 70, "…", 554, 554, 620, 622, 628, 629], "ζ = 1/2": [15, 15, 18, 18, 37, 37, 47, 47, 52, 52, 58, 58, 63, 63, 72, 72, 84, 84, 86, 86, 89, 89, 96, 96, 101, 101, 105, 105, 108, 108, "…", 531, 531, 547, 547, 554, 554, 621, 621, 628, 628]}}, "density_of_states": {"bin_width_cm-1": 40, "percent_of_modes": [3, 15, 15, 9, 9, 8, 6, 6, 5, 5, 4, 2, 2, 4, 3, 4]}, "mean_frequency_cm-1": 243, "mean_frequency_by_element_cm-1": {"Ba": 95, "Bi": 154, "O": 335}, "debye_temperature_of_the_mean_frequency_K": 466, "widest_gap_cm-1": 14, "branch_groups": [{"branches": 90, "range_cm-1": [0, 516], "kinetic_energy_percent": {"O": 54, "Ba": 33, "Bi": 13}}, {"branches": 8, "range_cm-1": [530, 594], "kinetic_energy_percent": {"O": 95}}, {"branches": 4, "range_cm-1": [600, 630], "kinetic_energy_percent": {"O": 97}}], "zero_point_energy_meV_per_atom": 45.2, "vibrational_free_energy_meV_per_atom": {"50 K": 44, "100 K": 40, "200 K": 23, "298 K": -4, "600 K": -125, "1000 K": -344}, "vibrational_entropy_J_per_K_mol_atoms": {"50 K": 4.3, "100 K": 11.0, "200 K": 22.0, "298 K": 30.1, "600 K": 46.1, "1000 K": 58.5}, "isochoric_heat_capacity_J_per_K_mol_atoms": {"50 K": 6.9, "100 K": 12.7, "200 K": 18.8, "298 K": 21.5, "600 K": 23.9, "1000 K": 24.6}, "isochoric_specific_heat_at_298_K_J_per_g_K": 0.289, "mean_on_site_force_constant_N_per_m": {"Ba": 93, "Bi": 480, "O": 129}, "rms_displacement_along_one_axis_at_298_K_Å": {"Ba": 0.111, "Bi": 0.081, "O": 0.128}, "rms_displacement_along_one_axis_at_0_K_Å": {"Ba": 0.041, "Bi": 0.029, "O": 0.067}, "rms_displacement_by_axis_at_298_K_Å": {"Ba": {"a": 0.116, "b": 0.109, "c": 0.109}, "Bi": {"a": 0.085, "b": 0.083, "c": 0.075}, "O": {"a": 0.136, "b": 0.128, "c": 0.119}}}, "structure": {"cell": {"a": 6.254, "b": 10.869, "c": 18.474, "beta": 88.55}, "sites": [["Ba", "4a", 0, 0.0088, 0], ["Ba", "4a", 0.0223, 0.0145, 0.7442], ["Ba", "4a", 0.0226, 0.3175, 0.8951], ["Ba", "4a", 0.0475, 0.3409, 0.3507], ["Ba", "4a", 0.505, 0.1685, 0.6235], ["Bi", "4a", 0.0241, 0.3473, 0.7042], ["Bi", "4a", 0.4951, 0.1716, 0.0416], ["O", "4a", 0.0899, 0.4811, 0.2439], ["O", "4a", 0.182, 0.2136, 0.4779], ["O", "4a", 0.2532, 0.3829, 0.6112], ["O", "4a", 0.2119, 0.2353, 0.0032], ["O", "4a", 0.2562, 0.2541, 0.7586], ["O", "4a", 0.2699, 0.1843, 0.2745], ["O", "4a", 0.3157, 0.067, 0.1256], ["O", "4a", 0.4463, 0.4184, 0.3729], ["O", "4a", 0.5182, 0.0174, 0.9781], ["O", "4a", 0.4655, 0.3077, 0.132]], "relaxed_in": "r²SCAN", "starting_structure": "a guess, made by putting other elements into another crystal's structure, and relaxing or resizing it with learned potentials"}, "ground_state": {"method": "r²SCAN", "program": "dft", "energy_above_hull_meV_per_atom": 5, "magnetic_order": "none"}, "notes_on_the_results": {"notes": ["The zone's boundary is listed only where a wave doubles the cell. The softest mode there has 53% of its kinetic energy on Ba, 32% on Bi and 15% on O. O moves furthest.", "The remaining notes are on the crystal's structure and ground state.", "The crystal's relaxation moved far from the starting structure."]}, "run_times": {"this_property": ["r²SCAN single point, 460 runs: from 26 s (34 atoms, 64 k-points) to 5.2 min (68 atoms, 32 k-points) on 16 vCPUs, summing to 9.5 h.", "r²SCAN DFPT permittivity and Born charges with their ground state (34 atoms, 30 k-points, further k-points of its own for the field's response): 73 s on 16 vCPUs (AMD EPYC).", "phonopy, phonon spectrum and thermal properties from given force constants (34 atoms): 34 s on 4 vCPUs (Intel Xeon).", "phonopy, phonon density of states from given force constants (34 atoms): 10 s on 4 vCPUs (Intel Xeon).", "phonopy, phonon dispersion from given force constants (34 atoms): 2 s on 4 vCPUs (Intel Xeon).", "Together these used 153 vCPU-hours."]}}